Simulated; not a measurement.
{"formula": "Sc4Ni7Ge6", "space_group": "Im-3m", "property": "Bader charges", "method": {"name": "r²SCAN, with Bader's analysis of the density", "program": "our DFT code", "known_error": "In our tests on over 100 crystals, our DFT code's and VASP's mean charges of an element differed by 0.01 e in the median, and by about 0.3 e at most, in perchlorates, where our DFT code's match a calculation with all the electrons."}, "notes": ["Sites are numbered by element in the order of the structure's list, and are given only where an element's atoms differ by 0.05 e or more.", "A Bader charge is not an oxidation state: in a salt it's usually smaller, and in an alloy it also counts how the atoms share the space.", "Our own script averages the atoms' charges, and gives any maximum of the density on a bond between two like atoms of a non-metal or metalloid to those atoms.", "Electrons between the atoms, as in an electride, count as an atom's unless the density has a maximum there."], "values": {"mean_charges_e": {"Sc": 1.59, "Ni": -0.47, "Ge": -0.51}, "charges_of_unlike_sites_e": {"Ni1": -0.26, "Ni2": -0.51}, "mean_basin_volumes_Å3": {"Sc": 10.4, "Ni": 13.8, "Ge": 17.6}}, "structure": {"cell": {"a": 7.867}, "sites": [["Sc", "8c", 0.25, 0.25, 0.25], ["Ni", "2a", 0, 0, 0], ["Ni", "12d", 0.25, 0, 0.5], ["Ge", "12e", 0.3196, 0, 0]], "relaxed_in": "r²SCAN", "starting_structure": "a guess, made by putting other elements into another crystal's structure, and relaxing or resizing it with learned potentials"}, "ground_state": {"method": "r²SCAN", "program": "our DFT code", "energy_above_hull_meV_per_atom": 26, "magnetic_order": "none"}, "run_times": {"this_property": ["Our DFT code, r²SCAN single point with Bader charges (17 atoms, 8×8×8 k-mesh): 44 s on 4 vCPUs (AMD EPYC)."]}}